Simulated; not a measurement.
{"material": "Pnma GdGaO₃(100) on Ia-3 Gd₂O₃(110)", "family": "junctions of semiconductors and insulators", "design": {"substrate": "Gd2O3", "film": "GdGaO3", "fit": 1}, "method": "One abrupt interface between two stoichiometric slabs in vacuum, at 0 K, with the film strained to the substrate. Indices are on the axes of each space group's standard setting. Each crystal was relaxed beforehand in r²SCAN+rVV10 in VASP. The learned potential PET-MAD ranked its faces and endings, and with D3 chose the arrangement, and but for magnetic metals and some other magnets set the film's thinning and inner displacements and each slab's far face, which DFT holds as they are. r²SCAN+rVV10 in our DFT code (PAW, 480 eV, dipole correction) relaxed up to 6 Å on each side of the interface, and the same atoms of each slab alone, for up to three pairs of endings. The values are those of the pair with the highest work of separation less the cost of its two cuts, which is the potential's less what the bare slabs gain in DFT. Band edges are those of the unstrained bulk crystals in HSE06, plus any spin–orbit shift from r²SCAN in VASP, lined up by the atoms' potentials in each slab's middle, and followed to the interface along any field there.", "check_against_measurements": {"summary": "The valence offsets were compared with published measurements on 103 pairs, whatever face was measured, and the conduction offsets on 40, many of them derived from measured gaps. They were 0.91 and 0.93 eV off (root mean square). Half of the valence offsets were within 0.38 eV, but 19 missed by over 1 eV, and the worst by 3.9 eV. Sorted afterwards, those with a face that is said to be made neutral by a partly filled plane, or with a warning of a field, did no better than predicting no change, and those with a gap of over 6 eV were about 1.2 eV off. The work and the dipole are unchecked. About a fifth of the library was added after this comparison: most of its magnets, ordered alloys and semimetals, every crystal of over 24 atoms, and those with Pr, Nd or a noble gas.", "properties": {"valence offset": {"bar": "missed, with a mean error in a change of 0.92 eV, against a bar of 0.35 and 1.76 for predicting no change", "least_change_taken_as_resolved": "0.95 eV"}, "conduction offset": {"bar": "missed, with a mean error in a change of 0.70 eV, against a bar of 0.35 and 1.42 for predicting no change", "least_change_taken_as_resolved": "0.95 eV"}}}, "known_limit": "Where our DFT code holds a lanthanide's 4f shell in the core, it uses pslibrary's PAW files with an added f projector. That projector was set by agreement with VASP, so a repeat in VASP isn't wholly independent.", "warnings": ["The 4f electrons of Gd are held in the core, as for a trivalent atom, by pslibrary's PAW files with an added f projector that was set by agreement with VASP.", "Only those faces of Gd₂O₃ that have small cells were tried, so it may have one of lower energy.", "Nothing tests how far the two crystals would react in time, or whether this interface could be grown. Other faces, endings or oxygen contents can give very different values."], "substrate": {"formula": "Gd2O3", "space_group": "Ia-3", "lattice_lengths_A": [10.717, 10.717, 10.717], "face": "(110)", "cells_in_the_ending": 1, "outer_planes_before_relaxing": "GdO₃, Gd₃O₂ at 0.4 Å, O at 0.6 Å, Gd₃O₃ at 2.1 Å", "on_the_relaxed_bare_face": "each element's outermost atom lies at a depth of 0.0 Å for O and 0.2 Å for Gd", "hse06_gap_eV": 5.39, "r2scan_rvv10_gap_without_spin_orbit_coupling_eV": 4.34, "spin_orbit_coupling_included": true, "bare_ionisation_energy_eV": 5.9, "bare_electron_affinity_eV": 0.5}, "film": {"formula": "GdGaO3", "space_group": "Pnma", "lattice_lengths_A": [5.528, 7.578, 5.285], "face": "(100)", "cells_in_the_ending": 1, "outer_planes_before_relaxing": "O₂, GdO at 0.8 Å, Ga₂O at 1.2 Å, Gd at 1.5 Å", "on_the_relaxed_bare_face": "each element's outermost atom lies at a depth of 0.0 Å for O, 0.7 Å for Gd and 1.0 Å for Ga", "note": "The lattice lengths are the unstrained crystal's, and the bare levels the strained film's.", "hse06_gap_eV": 5.82, "r2scan_rvv10_gap_without_spin_orbit_coupling_eV": 4.77, "spin_orbit_coupling_included": true, "bare_ionisation_energy_eV": 7.89, "bare_electron_affinity_eV": 2.07}, "fit": "2 cells of GdGaO₃(100) on 1 of Gd₂O₃(110), with [01-1] along [1-1-1], in 81.2 Å² and 240 atoms; the film is strained by +1.4% and +0.0% in the plane and −0.3% along its normal", "values": {"valence_offset_eV": -0.75, "conduction_offset_eV": -0.31, "work_of_separation_J_per_m2": 1.76, "shortest_distance_across_A": 2.22, "interface_dipole_eV": 1.25, "alignment": "staggered (type II), with the lower conduction edge in GdGaO₃ and the higher valence edge in Gd₂O₃"}, "standard_errors": {}, "definitions": {"valence_offset_eV": "The film's valence edge less the substrate's.", "conduction_offset_eV": "The film's conduction edge less the substrate's.", "work_of_separation_J_per_m2": "The energy to part the interface into two relaxed slabs, with the film still strained.", "shortest_distance_across_A": "The shortest distance between an atom of the substrate and one of the film.", "interface_dipole_eV": "How far joining raises the film's levels against the substrate's, from where a common vacuum level puts them."}, "search": ["the learned potential PET-MAD, with D3's dispersion, relaxed 64 placings of 2 pairs of endings, and has a work of separation of 1.86 J/m² for this one", "Gd₂O₃ ends, before relaxing and in one cell of its face, in GdO₃, Gd₃O₂ at 0.4 Å, O at 0.6 Å, Gd₃O₃ at 2.1 Å", "GdGaO₃ ends, before relaxing and in one cell of its face, in O₂, GdO at 0.8 Å, Ga₂O at 1.2 Å, Gd at 1.5 Å", "the potential has no spin, and was given Y in place of Gd"], "other_endings": ["in the same DFT with Gd₂O₃ ending in Gd₃O₃, GdO₃ at 0.4 Å, GdO₃ at 1.9 Å, Gd₃O₂ at 2.2 Å, which ranks 0.11 J/m² behind: valence offset −0.88 eV, conduction offset −0.45 eV, dipole +1.32 eV and work of separation 1.65 J/m², with a bare ionisation energy of 5.69 eV for Gd₂O₃ and O–Gd nearest across (its joined cell's furthest atom, of Gd, moved 0.63 Å)"], "bonding": "shortest distance across 2.22 Å (O–Gd, the film's atom first); contacts within 1.17 times their covalent radii and 0.7 Å of both atoms' shortest: O–Gd 4.9 per nm² at 2.22–2.28 Å, Gd–O 3.7 per nm² at 2.25–2.34 Å", "structure": {"cell_A": [[9.281, 0.0, 0.0], [-3.094, 8.75, 0.0], [0.0, 0.0, 50.4]], "symbols": "Gd O O O Gd Gd O O O Gd O Gd O O Gd Gd O O Gd O Gd O O O Gd Gd O O O Gd O Gd O O Gd Gd O O Gd O Gd O O O Gd Gd O O O Gd O Gd O O Gd Gd O O Gd O Gd O O O Gd Gd O O O Gd O Gd O O Gd Gd O O Gd O Gd O O O Gd Gd O O O Gd O Gd O O Gd Gd O O Gd O O O Gd O Ga Ga O Gd O O O O Gd O Ga Ga O Gd O O O O Gd O Ga Ga O Gd O O O O Gd O Ga Ga O Gd O O O O Gd O Ga Ga O Gd O O O O Gd O Ga Ga O Gd O O O O Gd O Ga Ga O Gd O O O O Gd O Ga Ga O Gd O O O O Gd O Ga Ga O Gd O O O O Gd O Ga Ga O Gd O O O O Gd O Ga Ga O Gd O O O O Gd O Ga Ga O Gd O O O O Gd O Ga Ga O Gd O O O O Gd O Ga Ga O Gd O O", "substrate_atoms": 100, "positions_from_the_learned_potential_A": [[1.77, 5.19, 6.66], [5.5, 8.12, 6.62], [5.23, 0.87, 6.58], [3.97, 5.2, 6.7], [4.45, 2.97, 6.85], [-1.78, 7.34, 6.85], [6.57, 3.3, 6.99], [2.1, 3.13, 6.93], [-0.42, 5.6, 6.81], [7.39, 1.2, 7.01], [-0.76, 8.65, 8.18], [4.45, 6.7, 8.2], [2.08, 6.52, 8.32], [-0.49, 2.3, 8.48], [-1.51, 4.33, 8.44], [1.52, 8.74, 8.5], [6.69, 6.4, 8.61], [4.06, 2.18, 8.85], [1.71, 2.02, 8.78], [6.86, 0.11, 8.85], [-1.33, 7.49, 10.21], [6.68, 3.29, 10.25], [4.11, 5.67, 10.22], [-0.48, 5.33, 10.34], [1.74, 5.74, 10.42], [7.92, 1.39, 10.41], [2.07, 3.52, 10.48], [0.83, 7.92, 10.57], [0.86, 0.79, 10.58], [4.46, 3.44, 10.64], [3.95, 8.74, 11.93], [7.54, 4.51, 12.01], [-2.35, 6.8, 12.03], [3.83, 1.87, 12.16], [4.64, 6.56, 12.25], [1.55, 2.19, 12.25], [-0.74, 2.5, 12.35], [2.35, 6.32, 12.48], [1.74, 8.61, 12.49], [5.33, 4.38, 12.57], [7.93, 0.96, 13.91], [2.24, 3.55, 13.98], [-0.86, 5.19, 13.99], [1.01, 0.88, 14.08], [-1.74, 7.38, 14.15], [4.45, 3.01, 14.15], [0.49, 7.81, 14.22], [5.18, 7.49, 14.3], [5.7, 1.11, 14.31], [1.35, 5.61, 14.38], [5.45, 4.3, 15.72], [1.35, 2.32, 15.8], [8.27, 2.14, 15.82], [2.6, 6.7, 15.95], [4.64, 0.0, 16.04], [-1.55, 4.38, 16.04], [3.58, 2.05, 16.14], [-2.08, 6.61, 16.27], [4.83, 6.43, 16.28], [0.74, 4.45, 16.36], [4.83, 3.14, 17.7], [0.49, 7.64, 17.77], [1.01, 1.26, 17.78], [5.7, 0.94, 17.86], [7.93, 1.37, 17.94], [1.74, 5.74, 17.94], [5.18, 7.87, 18.01], [7.04, 3.56, 18.09], [3.95, 5.2, 18.1], [-1.74, 7.79, 18.17], [0.85, 4.36, 19.44], [4.43, 0.14, 19.56], [3.82, 2.41, 19.55], [6.93, 6.24, 19.71], [1.55, 2.19, 19.76], [4.66, 6.55, 19.79], [2.38, 6.9, 19.84], [8.54, 1.95, 20.0], [-1.34, 4.23, 19.99], [-0.89, 8.75, 20.12], [1.79, 5.36, 21.39], [5.33, 7.91, 21.55], [5.3, 0.88, 21.51], [4.13, 5.23, 21.55], [4.44, 3.02, 21.7], [-1.75, 7.36, 21.74], [6.65, 3.43, 21.72], [2.16, 3.14, 21.74], [-0.46, 5.48, 21.8], [7.54, 1.22, 21.93], [-0.74, 8.68, 23.13], [4.37, 6.75, 23.26], [2.16, 6.65, 23.06], [-0.39, 2.41, 23.12], [-1.44, 4.32, 23.34], [1.52, 8.68, 23.42], [6.63, 6.24, 23.72], [3.98, 2.26, 23.92], [1.68, 1.95, 23.47], [6.92, 0.12, 23.89], [-0.5, 6.19, 43.81], [5.92, 8.21, 43.82], [0.74, 4.41, 43.15], [5.6, 4.72, 43.23], [3.76, 5.17, 42.87], [6.64, 3.14, 42.87], [1.99, 6.18, 42.85], [6.84, 6.47, 42.75], [-1.23, 4.23, 41.9], [1.23, 2.49, 41.9], [-0.28, 6.93, 41.2], [-2.73, 8.67, 41.2], [8.46, 2.19, 40.59], [6.49, 5.98, 40.45], [5.29, 7.52, 40.24], [-0.94, 5.36, 40.24], [0.95, 4.71, 40.13], [-0.95, 8.58, 39.84], [7.79, 3.81, 39.1], [0.92, 2.13, 39.1], [-0.64, 6.47, 38.58], [6.26, 8.17, 38.6], [0.58, 4.19, 37.82], [5.61, 4.75, 37.65], [3.73, 5.36, 37.47], [6.83, 3.17, 37.47], [1.85, 5.98, 37.3], [6.88, 6.53, 37.13], [-1.18, 4.26, 36.36], [1.2, 2.55, 36.35], [-0.34, 6.93, 35.84], [-2.72, 8.63, 35.83], [8.43, 2.16, 35.06], [6.49, 5.97, 34.89], [5.28, 7.55, 34.72], [-0.91, 5.36, 34.72], [0.97, 4.75, 34.54], [-0.97, 8.56, 34.37], [7.8, 3.8, 33.6], [0.9, 2.09, 33.61], [-0.64, 6.47, 33.07], [6.26, 8.17, 33.08], [0.58, 4.19, 32.31], [5.61, 4.75, 32.14], [3.73, 5.36, 31.96], [6.83, 3.17, 31.96], [1.85, 5.98, 31.79], [6.88, 6.53, 31.62], [-1.18, 4.26, 30.85], [1.2, 2.55, 30.84], [-0.35, 6.92, 30.34], [-2.76, 8.64, 30.27], [8.38, 2.1, 29.61], [6.5, 6.03, 29.36], [5.24, 7.57, 29.11], [-0.9, 5.38, 29.21], [0.98, 4.76, 29.01], [-0.94, 8.58, 28.89], [7.78, 3.8, 28.24], [0.9, 2.07, 28.25], [-0.69, 6.45, 27.47], [6.11, 8.18, 27.29], [0.58, 4.17, 26.82], [5.54, 4.53, 26.58], [3.58, 5.48, 26.66], [6.98, 3.22, 26.64], [1.77, 5.92, 26.3], [6.71, 6.33, 25.96], [-1.27, 4.45, 25.54], [1.5, 2.52, 25.59], [5.69, 1.81, 43.81], [2.83, 3.83, 43.82], [6.93, 0.03, 43.15], [2.51, 0.35, 43.23], [0.67, 0.8, 42.87], [0.45, 7.51, 42.87], [8.18, 1.81, 42.85], [3.74, 2.1, 42.75], [1.86, 8.6, 41.9], [4.32, 6.87, 41.9], [5.91, 2.56, 41.2], [3.46, 4.3, 41.2], [2.27, 6.57, 40.59], [3.39, 1.6, 40.45], [2.2, 3.15, 40.24], [5.24, 0.99, 40.24], [7.14, 0.33, 40.13], [5.23, 4.2, 39.84], [1.6, 8.19, 39.1], [4.02, 6.5, 39.1], [5.54, 2.09, 38.58], [3.17, 3.8, 38.6], [3.67, 8.57, 37.82], [2.52, 0.37, 37.65], [0.64, 0.99, 37.47], [0.64, 7.55, 37.47], [8.04, 1.6, 37.3], [3.79, 2.16, 37.13], [1.92, 8.63, 36.36], [4.3, 6.93, 36.35], [5.84, 2.55, 35.84], [3.46, 4.26, 35.83], [2.24, 6.53, 35.06], [3.4, 1.6, 34.89], [2.18, 3.17, 34.72], [5.28, 0.99, 34.72], [7.16, 0.37, 34.54], [5.22, 4.19, 34.37], [1.62, 8.17, 33.6], [4.0, 6.47, 33.61], [5.54, 2.09, 33.07], [3.17, 3.8, 33.08], [3.67, 8.57, 32.31], [2.52, 0.37, 32.14], [0.64, 0.99, 31.96], [0.64, 7.55, 31.96], [8.04, 1.6, 31.79], [3.79, 2.16, 31.62], [1.92, 8.63, 30.85], [4.3, 6.93, 30.84], [5.9, 2.53, 30.29], [3.46, 4.22, 30.34], [2.25, 6.54, 29.63], [3.43, 1.66, 29.36], [2.18, 3.19, 29.23], [5.32, 0.95, 29.13], [7.14, 0.33, 28.91], [5.22, 4.2, 28.87], [1.4, 8.13, 28.33], [4.03, 6.29, 28.28], [5.62, 2.04, 27.44], [3.13, 3.8, 27.51], [3.84, 8.74, 26.15], [2.39, 0.27, 26.64], [0.64, 1.13, 26.64], [0.75, 7.49, 26.69], [8.16, 1.78, 26.24], [3.74, 2.03, 26.12], [1.67, 8.72, 25.64], [4.44, 6.66, 25.52]], "relaxed_positions_A": [[1.77, 5.19, 6.66], [5.5, 8.12, 6.62], [5.23, 0.87, 6.58], [3.97, 5.2, 6.7], [4.45, 2.97, 6.85], [-1.78, 7.34, 6.85], [6.57, 3.3, 6.99], [2.1, 3.13, 6.93], [-0.42, 5.6, 6.81], [7.39, 1.2, 7.01], [-0.76, 8.65, 8.18], [4.45, 6.7, 8.2], [2.08, 6.52, 8.32], [-0.49, 2.3, 8.48], [-1.51, 4.33, 8.44], [1.52, 8.74, 8.5], [6.69, 6.4, 8.61], [4.06, 2.18, 8.85], [1.71, 2.02, 8.78], [6.86, 0.11, 8.85], [-1.33, 7.49, 10.21], [6.68, 3.29, 10.25], [4.11, 5.67, 10.22], [-0.48, 5.33, 10.34], [1.74, 5.74, 10.42], [7.92, 1.39, 10.41], [2.07, 3.52, 10.48], [0.83, 7.92, 10.57], [0.86, 0.79, 10.58], [4.46, 3.44, 10.64], [3.95, 8.74, 11.93], [7.54, 4.51, 12.01], [-2.35, 6.8, 12.03], [3.83, 1.87, 12.16], [4.64, 6.56, 12.25], [1.55, 2.19, 12.25], [-0.74, 2.5, 12.35], [2.35, 6.32, 12.48], [1.74, 8.61, 12.49], [5.33, 4.38, 12.57], [7.93, 0.96, 13.91], [2.24, 3.55, 13.98], [-0.86, 5.19, 13.99], [1.01, 0.88, 14.08], [-1.74, 7.38, 14.15], [4.45, 3.01, 14.15], [0.49, 7.81, 14.22], [5.18, 7.49, 14.3], [5.7, 1.11, 14.31], [1.35, 5.61, 14.38], [5.45, 4.3, 15.72], [1.35, 2.32, 15.8], [8.27, 2.14, 15.82], [2.6, 6.7, 15.95], [4.64, 0.0, 16.04], [-1.55, 4.38, 16.04], [3.58, 2.05, 16.14], [-2.08, 6.61, 16.27], [4.83, 6.43, 16.28], [0.74, 4.45, 16.36], [4.83, 3.14, 17.7], [0.49, 7.64, 17.77], [1.01, 1.26, 17.78], [5.7, 0.94, 17.86], [7.93, 1.37, 17.94], [1.74, 5.74, 17.94], [5.18, 7.87, 18.01], [7.04, 3.56, 18.09], [3.95, 5.2, 18.1], [-1.74, 7.79, 18.17], [0.84, 4.36, 19.48], [4.44, 0.15, 19.59], [3.84, 2.43, 19.61], [6.94, 6.24, 19.74], [1.55, 2.19, 19.8], [4.66, 6.55, 19.82], [2.38, 6.9, 19.89], [8.53, 1.94, 20.04], [-1.34, 4.22, 20.03], [-0.88, 8.75, 20.16], [1.79, 5.36, 21.45], [5.33, 7.91, 21.62], [5.3, 0.86, 21.58], [4.13, 5.24, 21.61], [4.44, 3.01, 21.77], [-1.75, 7.37, 21.78], [6.66, 3.44, 21.79], [2.15, 3.14, 21.8], [-0.47, 5.49, 21.86], [7.53, 1.21, 22.0], [-0.72, 8.69, 23.21], [4.39, 6.75, 23.37], [2.15, 6.6, 23.2], [-0.4, 2.41, 23.22], [-1.45, 4.33, 23.42], [1.53, 8.66, 23.52], [6.65, 6.29, 23.84], [4.0, 2.3, 24.02], [1.68, 1.96, 23.58], [6.93, 0.11, 24.01], [-0.51, 6.18, 43.96], [5.91, 8.2, 43.96], [0.73, 4.4, 43.29], [5.59, 4.71, 43.37], [3.75, 5.16, 43.01], [6.63, 3.13, 43.01], [1.98, 6.17, 43.0], [6.83, 6.46, 42.9], [-1.24, 4.22, 42.04], [1.22, 2.48, 42.04], [-0.29, 6.92, 41.34], [-2.74, 8.66, 41.35], [8.45, 2.18, 40.73], [6.48, 5.97, 40.6], [5.29, 7.51, 40.38], [-0.95, 5.36, 40.38], [0.94, 4.7, 40.27], [-0.96, 8.57, 39.98], [7.78, 3.81, 39.24], [0.91, 2.12, 39.24], [-0.65, 6.46, 38.73], [6.25, 8.16, 38.74], [0.57, 4.18, 37.96], [5.6, 4.74, 37.79], [3.72, 5.35, 37.62], [6.82, 3.17, 37.62], [1.84, 5.97, 37.44], [6.87, 6.52, 37.27], [-1.19, 4.25, 36.51], [1.19, 2.54, 36.5], [-0.35, 6.92, 35.98], [-2.73, 8.62, 35.98], [8.42, 2.15, 35.21], [6.48, 5.97, 35.04], [5.27, 7.54, 34.86], [-0.92, 5.35, 34.86], [0.96, 4.74, 34.69], [-0.98, 8.56, 34.52], [7.8, 3.79, 33.74], [0.89, 2.08, 33.75], [-0.65, 6.46, 33.22], [6.25, 8.16, 33.23], [0.57, 4.18, 32.45], [5.6, 4.74, 32.28], [3.72, 5.35, 32.11], [6.82, 3.17, 32.11], [1.84, 5.97, 31.93], [6.87, 6.52, 31.76], [-1.19, 4.25, 31.0], [1.19, 2.54, 30.98], [-0.34, 6.91, 30.48], [-2.79, 8.64, 30.42], [8.37, 2.1, 29.73], [6.52, 6.05, 29.47], [5.24, 7.57, 29.26], [-0.9, 5.38, 29.36], [0.96, 4.74, 29.18], [-0.96, 8.58, 29.0], [7.75, 3.83, 28.36], [0.93, 2.08, 28.36], [-0.65, 6.45, 27.61], [6.14, 8.21, 27.48], [0.58, 4.2, 26.96], [5.51, 4.49, 26.66], [3.61, 5.47, 26.78], [6.98, 3.22, 26.75], [1.81, 5.97, 26.45], [6.73, 6.35, 26.1], [-1.28, 4.44, 25.67], [1.5, 2.54, 25.71], [5.68, 1.8, 43.96], [2.82, 3.82, 43.96], [6.92, 0.02, 43.29], [2.5, 0.34, 43.37], [0.66, 0.79, 43.01], [0.44, 7.5, 43.01], [8.17, 1.8, 43.0], [3.74, 2.09, 42.9], [1.85, 8.59, 42.04], [4.31, 6.86, 42.04], [5.9, 2.55, 41.34], [3.45, 4.29, 41.35], [2.26, 6.56, 40.73], [3.39, 1.6, 40.6], [2.19, 3.14, 40.38], [5.24, 0.98, 40.38], [7.13, 0.33, 40.27], [5.22, 4.19, 39.98], [1.6, 8.18, 39.24], [4.01, 6.49, 39.24], [5.53, 2.08, 38.73], [3.16, 3.79, 38.74], [3.66, 8.56, 37.96], [2.51, 0.36, 37.79], [0.63, 0.98, 37.62], [0.63, 7.54, 37.62], [8.03, 1.59, 37.44], [3.78, 2.15, 37.27], [1.91, 8.62, 36.51], [4.29, 6.92, 36.5], [5.84, 2.54, 35.98], [3.46, 4.25, 35.98], [2.23, 6.52, 35.21], [3.39, 1.59, 35.04], [2.18, 3.17, 34.86], [5.27, 0.98, 34.86], [7.15, 0.36, 34.69], [5.21, 4.18, 34.52], [1.61, 8.16, 33.74], [3.99, 6.46, 33.75], [5.53, 2.08, 33.22], [3.16, 3.79, 33.23], [3.66, 8.56, 32.45], [2.51, 0.36, 32.28], [0.63, 0.98, 32.11], [0.63, 7.54, 32.11], [8.03, 1.59, 31.93], [3.78, 2.15, 31.76], [1.91, 8.62, 31.0], [4.29, 6.92, 30.98], [5.9, 2.51, 30.44], [3.44, 4.23, 30.48], [2.25, 6.54, 29.74], [3.44, 1.67, 29.46], [2.18, 3.19, 29.38], [5.31, 0.95, 29.28], [7.12, 0.3, 29.05], [5.22, 4.2, 29.0], [1.4, 8.17, 28.43], [4.06, 6.31, 28.39], [5.64, 2.05, 27.6], [3.11, 3.83, 27.66], [3.82, 8.72, 26.35], [2.37, 0.24, 26.7], [0.65, 1.14, 26.75], [0.74, 7.52, 26.8], [8.16, 1.78, 26.39], [3.76, 2.06, 26.24], [1.66, 8.75, 25.75], [4.46, 6.67, 25.65]], "largest_force_eV_per_A": 0.039}, "run_times": ["structure search with the learned potential PET-MAD and D3 (240 atoms): 910 s on 16 vCPUs (AMD EPYC).", "r²SCAN+rVV10 potentials and edges of a bulk crystal in our DFT code, 2 runs (20 to 40 atoms): 6 to 15 s each on 16 vCPUs (AMD EPYC).", "HSE06 band edges of a bulk crystal in our DFT code, 2 runs (20 to 40 atoms): 21 to 206 s each on 60 vCPUs (AMD EPYC).", "r²SCAN+rVV10 relaxation of a slab in our DFT code, 5 runs (100 to 240 atoms): 215 to 2,741 s each on 16 vCPUs (AMD EPYC).", "r²SCAN+rVV10 single point of a slab in our DFT code, 2 runs (240 atoms): 1,425 to 2,177 s each on 60 vCPUs (Intel Xeon).", "r²SCAN+rVV10 single point of a slab in our DFT code, 3 runs (100 to 140 atoms): 232 to 490 s each on 16 vCPUs (AMD EPYC)."]}